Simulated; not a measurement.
{"formula": "La3CmO4Cl4", "space_group": "Pmm2", "property": "magnetic ground state among collinear orders", "method": {"name": "r²SCAN", "program": "dft", "known_error": "On compounds of Ce, Yb and the actinides in our tests, it told rightly whether a magnet has a net moment or is an antiferromagnet in 29 of 41, and gave moments to 30 of 43 that have no magnetic order."}, "notes": ["The moments are spins alone, and a site's is that within a sphere whose radius is about 0.4 of its atom's shortest bond.", "The values with spin–orbit coupling rest on a further run, with no atom moved and the spins started along c. All the others leave it out.", "Nearly all the compounds of Cm from which the hull is built are copies of like elements' compounds, so a missing competing phase is likelier than usual.", "The gap in r²SCAN is typically 20 to 30% too narrow, by our tests.", "With spin–orbit coupling a gap in r²SCAN is usually too narrow, so it needn't be nearer the real one than the gap without."], "caution": "Some of these results are doubtful; see the notes after them.", "structure": {"cell": {"a": 4.088, "b": 8.171, "c": 6.918}, "sites": [["La", "1a", 0, 0, 0], ["La", "2h", 0.5, 0.2515, 0.3527], ["Cm", "1b", 0, 0.5, 0.0075], ["O", "1c", 0.5, 0, 0.1769], ["O", "1d", 0.5, 0.5, 0.1736], ["O", "2g", 0, 0.2544, 0.1756], ["Cl", "1a", 0, 0, 0.5449], ["Cl", "1b", 0, 0.5, 0.5514], ["Cl", "2h", 0.5, 0.2529, 0.8104]], "relaxed_in": "r²SCAN", "starting_structure": "a guess, made by putting other elements into another crystal's structure, with its cell estimated from like compounds, by learned potentials and a fit to DFT's volumes"}, "values": {"magnetic_order": "antiferromagnetic", "kind_of_order_is_decided_in_this_method": true, "net_moment_μB_per_formula_unit": 0.0, "site_moments_μB": {"Cm": [6.37, -6.37]}, "with_spin_orbit": {"sizes_of_spin_moments_μB": {"Cm": 6.2}}, "without_it_on_the_same_k_points": {"sizes_of_spin_moments_μB": {"Cm": 6.37}}, "list_of_orders": [{"order": "the ground state's order (spins opposed in all of the Cm–Cm pairs at 4.09 Å, none at 6.92 Å and all at 8.17 Å)", "energy_meV_per_magnetic_atom": -3.2}, {"order": "spins opposed in all of the Cm–Cm pairs at 4.09 Å, none at 6.92 Å and none at 8.17 Å", "energy_meV_per_magnetic_atom": -3.2}, {"order": "spins opposed in all of the Cm–Cm pairs at 4.09 Å, all at 6.92 Å and none at 8.17 Å", "energy_meV_per_magnetic_atom": -3.1}, {"order": "spins opposed in all of the Cm–Cm pairs at 4.09 Å, all at 6.92 Å and all at 8.17 Å", "energy_meV_per_magnetic_atom": -3.1}, {"order": "parallel spins", "energy_meV_per_magnetic_atom": 0}]}, "ground_state": {"method": "r²SCAN", "program": "dft", "energy_above_hull_meV_per_atom": 4}, "notes_on_the_results": {"notes": ["By their coarse meshes of k-points, the list's energies can be several meV off.", "Spins are opposed in all of the Cm–Cm pairs at 4.09 Å. The spins form alternating (110) layers, 3.7 Å apart.", "This is the lowest state found from eight collinear starts. The list's distances and energies, per Cm, are from rougher runs with fewer k-points, on the structure relaxed from parallel spins. With the full k-points, and relaxed only where that promised a gain, this state lies 3.2 meV per Cm below parallel spins. Relaxing this order promised next to no gain, so its structure is the one to which the parallel start relaxed. The list leaves out further states, from 0.0 up."]}}